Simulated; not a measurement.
{"series": "Local modes of C_O–Ga_i in β-Ga₂O₃, by charge", "what_changes": "the charge", "about": "These values are gathered from the members' own records, and the series may have further members that aren't given here. A pair of members is compared in the methods that have both. The methods disagree on it if two put it in opposite orders, each by more than any stated margin, and it's otherwise too close to tell if one is within that margin. Signs are counted likewise. A percentage is null where the mean size is within the margin. Agreement between methods doesn't show that they're right.", "quantities": [{"quantity": "the harmonic wavenumber of the highest local vibrational mode of the defect's light atoms and their neighbours, in cm⁻¹", "methods_and_checks": ["Plane-wave PAW DFT in VASP, by finite displacements, in cells of 64 to 224 sites. Each method relaxes the defect itself, on one fixed lattice. A mode counts as local only outside the host's phonon bands, so a defect with none may still vibrate faster than one whose mode lies in a gap between them. Another method's value is for the mode that is highest in r²SCAN, though it may not be that method's own highest. It's r²SCAN's value times their ratio, which may be from a smaller cell or fewer k-points. A small v is a vacancy. For modes of heavier atoms, r²SCAN passed a check against 45 measured lines in semiconductors, with none in an oxide. It found no mode for one. Its harmonic values of the rest were 2.0% off on average and 9% at worst, and its changes between defects in one host were 8% off, with the right sign in 269 of the 270 that were over 3%. HSE06 was about 2% off, and PBEsol and RPBE 3 to 4% too low."], "members": [{"member": "+1", "note": "In r²SCAN it lies 16% above the host's phonon bands. The light atom with the largest share is C (88%), which is nearest to Ga at 1.83 Å and Ga at 1.87 Å.", "r²SCAN": 936.0, "HSE06": 932.0, "PBEsol": 907.0, "RPBE": 928.0}, {"member": "+3", "note": "In r²SCAN it lies 9% above the host's phonon bands. The light atom with the largest share is C (83%), which is nearest to O at 1.55 Å and Ga at 1.89 Å.", "r²SCAN": 883.0, "HSE06": 897.0, "PBEsol": 866.0, "RPBE": 874.0}], "agreement": {"margin": 10.0, "all methods": {"on_each_member's_sign": {"agree": 2, "disagree": 0}, "on_each_pair's_order": {"agree": 1, "disagree": 0}}, "HSE06 against r²SCAN": {"on_each_member's_sign": {"agree": 2, "disagree": 0}, "on_each_pair's_order": {"agree": 1, "disagree": 0}, "mean_difference": 5.0, "mean_absolute_difference_as_percent_of_the_mean_size": 1.0, "mean_absolute_difference_in_changes_between_members_as_percent_of_their_mean_size": 34.0}, "PBEsol against r²SCAN": {"on_each_member's_sign": {"agree": 2, "disagree": 0}, "on_each_pair's_order": {"agree": 1, "disagree": 0}, "mean_difference": -23.0, "mean_absolute_difference_as_percent_of_the_mean_size": 2.5, "mean_absolute_difference_in_changes_between_members_as_percent_of_their_mean_size": 22.6}, "RPBE against r²SCAN": {"on_each_member's_sign": {"agree": 2, "disagree": 0}, "on_each_pair's_order": {"agree": 1, "disagree": 0}, "mean_difference": -8.5, "mean_absolute_difference_as_percent_of_the_mean_size": 0.9, "mean_absolute_difference_in_changes_between_members_as_percent_of_their_mean_size": 1.9}}}]}